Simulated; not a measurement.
{"formula": "Hf2ZrRh4Si4", "space_group": "Immm", "property": "plasma frequency and Fermi velocity", "method": {"name": "r²SCAN", "program": "The DFT code and BoltzTraP2 26.3.1", "known_error": "In our tests on 28 metals, its plasma frequencies missed the measured ones by 13% in the median and were mostly too high, most of all in the magnets Fe and FeSn, at 1.7 and 2.6 times the measured."}, "notes": ["BoltzTraP2 interpolated the bands from 520 irreducible k-points. The sums over the Fermi surface are at 300 K, without spin–orbit coupling. The plasma frequency is Drude's, unscreened. All electrons are taken to have one mean free path λ, which isn't calculated. Correlations that make electrons heavier are left out."], "structure": {"cell": {"a": 3.835, "b": 6.831, "c": 12.967}, "sites": [["Hf", "4i", 0, 0, 0.3772], ["Zr", "2b", 0, 0.5, 0.5], ["Rh", "8l", 0, 0.2028, 0.1728], ["Si", "4g", 0, 0.3122, 0], ["Si", "4j", 0.5, 0, 0.2188]], "relaxed_in": "r²SCAN", "starting_structure": "a guess, made by putting other elements into another crystal's structure, and relaxing or resizing it with learned potentials"}, "values": {"plasma_frequency_eV": 3.4, "rms_fermi_velocity_1e5_m_per_s": 3.77, "resistivity_times_mean_free_path_1e-16_ohm_m2": 18.0, "lowest_plasma_frequency_eV": 2.43, "highest_plasma_frequency_eV": 4.34, "resistivity_times_mean_free_path_along_best_axis_1e-16_ohm_m2": 11.6, "resistivity_times_mean_free_path_along_worst_axis_1e-16_ohm_m2": 28.8}, "ground_state": {"method": "r²SCAN", "program": "dft", "energy_above_hull_meV_per_atom": 9, "magnetic_order": "none"}, "notes_on_the_results": {"notes": ["The plasma frequency is 4.34 eV along a, 3.15 along c and 2.43 along b, with a root mean square of 3.40. On their own k-mesh, these sums have 0.48 states per eV and atom at the Fermi level.", "The resistivity times λ is 11.6 × 10⁻¹⁶ Ω m² along a, 21.8 along c and 28.8 along b, with a harmonic mean of 18.0."]}, "run_times": {"this_property": ["r²SCAN single point with band energies, 5 runs (11 atoms, 240 k-points): from 8 s (bands at 77 k-points) to 22 s (bands at 320 k-points) on 16 vCPUs (AMD EPYC), summing to 82 s.", "BoltzTraP2, band interpolation and Boltzmann transport, 3 runs (11 atoms, 5 bands): from 3 s (77 irreducible k-points) to 4 s (520 irreducible k-points) on 4 vCPUs (AMD EPYC), summing to 11 s.", "Together these used 23 vCPU-minutes."]}}